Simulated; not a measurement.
{"series": "Reactions of NbCl5 in the gas: abstraction at Nb–Cl", "what_changes": "the other molecule", "about": "These values are gathered from the members' own records, and the series may have further members that aren't given here. A pair of members is compared in the methods that have both. The methods disagree on it if two put it in opposite orders, each by more than any stated margin, and it's otherwise too close to tell if one is within that margin. Signs are counted likewise. A percentage is null where the mean size is within the margin. Agreement between methods doesn't show that they're right.", "quantities": [{"quantity": "the reaction's enthalpy at 298 K, in kJ/mol", "methods_and_checks": ["Single points in def2-TZVPD in PySCF, on ωB97X-D3(BJ) structures (or in a few cases ωB97X-V's) that the learned potential OrbMol-v2 proposed, with harmonic thermal terms. Each is one reaction of free molecules in the gas, which was listed by rule, and the pair may react faster in another way. Against measurements on small molecules, ωB97M-V missed three of our five marks. Its reaction enthalpies are off by 7 kJ/mol on average (8%) in 27 cases with no transition metal, which passed, and by 20 (24%) in 14 with one, which missed. Its 16 rates of abstraction are off threefold on average, which passed. Its 12 other rates are off twentyfold, and their changes between like cases by 106%, which missed. The worst are its only two of transition metals: Ti(NMe2)4 with NH3 is ten million times too slow, for no known reason, and Fe(CO)4 with H2, which changes spin, 20,000 times too fast. Its 20 activation energies are off by 7 kJ/mol (42%), which missed. In that order CCSD(T), which lacks that Ti case, is off by 6%, 16%, elevenfold, eightfold and 21%. Four more cases have no calculated rate. Nearly all the rates are of silanes and germanes, and none is of Mo, W, Ru, Rh or Ir, nor of an exchange between centres, a silylation, an addition to an oxo or a transfer of O."], "members": [{"member": "NbCl5 + CH3 → NbCl4 + CH3Cl", "ωB97M-V": -91.2, "PW6B95-D3(BJ)": -72.9, "PBE0-D3(BJ)": -69.6, "r²SCAN-D4": -29.1}, {"member": "NbCl5 + GeH3 → NbCl4 + GeH3Cl", "ωB97M-V": -144.3, "PW6B95-D3(BJ)": -127.2, "PBE0-D3(BJ)": -123.8, "r²SCAN-D4": -95.1}, {"member": "NbCl5 + H → NbCl4 + HCl", "ωB97M-V": -167.5, "PW6B95-D3(BJ)": -146.8, "PBE0-D3(BJ)": -141.6, "r²SCAN-D4": -120.2}, {"member": "NbCl5 + SiCl3 → NbCl4 + SiCl4", "ωB97M-V": -200.5, "PW6B95-D3(BJ)": -168.2, "PBE0-D3(BJ)": -165.1, "r²SCAN-D4": -137.3}, {"member": "NbCl5 + SiH3 → NbCl4 + SiH3Cl", "note": "Its own record has doubts.", "ωB97M-V": -197.9, "PW6B95-D3(BJ)": -172.7, "PBE0-D3(BJ)": -165.7, "r²SCAN-D4": -137.5}], "agreement": {"margin": 4.0, "all methods": {"on_each_member's_sign": {"agree": 5, "disagree": 0}, "on_each_pair's_order": {"agree": 9, "disagree": 0, "too_close_to_tell": 1}}, "PW6B95-D3(BJ) against ωB97M-V": {"on_each_member's_sign": {"agree": 5, "disagree": 0}, "on_each_pair's_order": {"agree": 9, "disagree": 0, "too_close_to_tell": 1}, "mean_difference": 22.7, "mean_absolute_difference_as_percent_of_the_mean_size": 14.2, "mean_absolute_difference_in_changes_between_members_as_percent_of_their_mean_size": 13.7}, "PBE0-D3(BJ) against ωB97M-V": {"on_each_member's_sign": {"agree": 5, "disagree": 0}, "on_each_pair's_order": {"agree": 9, "disagree": 0, "too_close_to_tell": 1}, "mean_difference": 27.1, "mean_absolute_difference_as_percent_of_the_mean_size": 16.9, "mean_absolute_difference_in_changes_between_members_as_percent_of_their_mean_size": 14.8}, "r²SCAN-D4 against ωB97M-V": {"on_each_member's_sign": {"agree": 5, "disagree": 0}, "on_each_pair's_order": {"agree": 9, "disagree": 0, "too_close_to_tell": 1}, "mean_difference": 56.4, "mean_absolute_difference_as_percent_of_the_mean_size": 35.2, "mean_absolute_difference_in_changes_between_members_as_percent_of_their_mean_size": 16.4}}}, {"quantity": "the enthalpy of the fastest path's highest saddle over the free reactants at 298 K, in kJ/mol", "methods_and_checks": ["Single points in def2-TZVPD in PySCF, on ωB97X-D3(BJ) structures (or in a few cases ωB97X-V's) that the learned potential OrbMol-v2 proposed, with harmonic thermal terms. Each is one reaction of free molecules in the gas, which was listed by rule, and the pair may react faster in another way. Against measurements on small molecules, ωB97M-V missed three of our five marks. Its reaction enthalpies are off by 7 kJ/mol on average (8%) in 27 cases with no transition metal, which passed, and by 20 (24%) in 14 with one, which missed. Its 16 rates of abstraction are off threefold on average, which passed. Its 12 other rates are off twentyfold, and their changes between like cases by 106%, which missed. The worst are its only two of transition metals: Ti(NMe2)4 with NH3 is ten million times too slow, for no known reason, and Fe(CO)4 with H2, which changes spin, 20,000 times too fast. Its 20 activation energies are off by 7 kJ/mol (42%), which missed. In that order CCSD(T), which lacks that Ti case, is off by 6%, 16%, elevenfold, eightfold and 21%. Four more cases have no calculated rate. Nearly all the rates are of silanes and germanes, and none is of Mo, W, Ru, Rh or Ir, nor of an exchange between centres, a silylation, an addition to an oxo or a transfer of O."], "members": [{"member": "NbCl5 + CH3 → NbCl4 + CH3Cl", "ωB97M-V": 21.2, "PW6B95-D3(BJ)": 6.1, "PBE0-D3(BJ)": 6.5, "r²SCAN-D4": 5.0}, {"member": "NbCl5 + H → NbCl4 + HCl", "ωB97M-V": 14.9, "PW6B95-D3(BJ)": 3.6, "PBE0-D3(BJ)": 0.4, "r²SCAN-D4": -11.8}], "agreement": {"margin": 4.0, "all methods": {"on_each_member's_sign": {"agree": 1, "disagree": 1}, "on_each_pair's_order": {"agree": 0, "disagree": 0, "too_close_to_tell": 1}}, "PW6B95-D3(BJ) against ωB97M-V": {"on_each_member's_sign": {"agree": 1, "disagree": 0, "too_close_to_tell": 1}, "on_each_pair's_order": {"agree": 0, "disagree": 0, "too_close_to_tell": 1}, "mean_difference": -13.2, "mean_absolute_difference_as_percent_of_the_mean_size": 73.1, "mean_absolute_difference_in_changes_between_members_as_percent_of_their_mean_size": 60.3}, "PBE0-D3(BJ) against ωB97M-V": {"on_each_member's_sign": {"agree": 1, "disagree": 0, "too_close_to_tell": 1}, "on_each_pair's_order": {"agree": 1, "disagree": 0}, "mean_difference": -14.6, "mean_absolute_difference_as_percent_of_the_mean_size": 80.9, "mean_absolute_difference_in_changes_between_members_as_percent_of_their_mean_size": 3.2}, "r²SCAN-D4 against ωB97M-V": {"on_each_member's_sign": {"agree": 1, "disagree": 1}, "on_each_pair's_order": {"agree": 1, "disagree": 0}, "mean_difference": -21.5, "mean_absolute_difference_as_percent_of_the_mean_size": 118.8, "mean_absolute_difference_in_changes_between_members_as_percent_of_their_mean_size": 166.7}}}]}